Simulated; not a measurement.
{"series": "Adsorption of GeH4 on H-ended Si", "what_changes": "the face", "about": "These values are gathered from the members' own records, and the series may have further members that aren't given here. A pair of members is compared in the methods that have both. The methods disagree on it if two put it in opposite orders, each by more than any stated margin, and it's otherwise too close to tell if one is within that margin. Signs are counted likewise. A percentage is null where the mean size is within the margin. Agreement between methods doesn't show that they're right.", "quantities": [{"quantity": "adsorption energy, in eV", "methods_and_checks": ["Plane-wave PAW DFT, with one adsorbate in a periodic slab's cell. A learned potential proposed the poses, r²SCAN+rVV10 relaxed the best, and the other functionals took its lowest structure, which they relaxed again on metals and left as it was elsewhere, so another form may be lower in them. Each value is for the lowest structure found in which the adsorbate stays whole, counted from the clean slab and the free adsorbate, and is negative for binding. A member that reacted in every start, or in effect in its lowest structure, is missing. Reactions weren't searched for and no barrier was calculated, so a member with no remark on a lower product may be only metastable too. Members can also differ in their cell, as each one's coverage shows, and unlike surfaces in their slab's thickness and in how fully they're ended."], "members": [{"member": "Si(100)-(2×1), with one H on each dimer atom", "note": "0.8 per nm²; no bond to the surface; its class is unchecked against measurements", "r²SCAN+rVV10": -0.19, "rev-vdW-DF2": -0.19, "RPBE-D3": -0.18, "HSE06-D3": -0.3, "ωB97M-V": -0.27}, {"member": "Si(110), with one H on each top Si atom", "note": "0.8 per nm²; no bond to the surface; its class is unchecked against measurements", "r²SCAN+rVV10": -0.15, "rev-vdW-DF2": -0.15, "RPBE-D3": -0.15, "HSE06-D3": -0.22, "ωB97M-V": -0.2}, {"member": "Si(111), with one H on each top Si atom", "note": "0.9 per nm²; no bond to the surface; its class is unchecked against measurements", "r²SCAN+rVV10": -0.12, "rev-vdW-DF2": -0.14, "RPBE-D3": -0.15, "HSE06-D3": -0.22, "ωB97M-V": -0.18}], "agreement": {"margin": 0.05, "all methods": {"on_each_member's_sign": {"agree": 3, "disagree": 0}, "on_each_pair's_order": {"agree": 0, "disagree": 0, "too_close_to_tell": 3}}, "rev-vdW-DF2 against r²SCAN+rVV10": {"on_each_member's_sign": {"agree": 3, "disagree": 0}, "on_each_pair's_order": {"agree": 0, "disagree": 0, "too_close_to_tell": 3}, "mean_difference": -0.00667, "mean_absolute_difference_as_percent_of_the_mean_size": 4.3, "mean_absolute_difference_in_changes_between_members_as_percent_of_their_mean_size": null}, "RPBE-D3 against r²SCAN+rVV10": {"on_each_member's_sign": {"agree": 3, "disagree": 0}, "on_each_pair's_order": {"agree": 0, "disagree": 0, "too_close_to_tell": 3}, "mean_difference": -0.00667, "mean_absolute_difference_as_percent_of_the_mean_size": 8.7, "mean_absolute_difference_in_changes_between_members_as_percent_of_their_mean_size": null}, "HSE06-D3 against r²SCAN+rVV10": {"on_each_member's_sign": {"agree": 3, "disagree": 0}, "on_each_pair's_order": {"agree": 1, "disagree": 0, "too_close_to_tell": 2}, "mean_difference": -0.0933, "mean_absolute_difference_as_percent_of_the_mean_size": 60.9, "mean_absolute_difference_in_changes_between_members_as_percent_of_their_mean_size": null}, "ωB97M-V against r²SCAN+rVV10": {"on_each_member's_sign": {"agree": 3, "disagree": 0}, "on_each_pair's_order": {"agree": 1, "disagree": 0, "too_close_to_tell": 2}, "mean_difference": -0.0633, "mean_absolute_difference_as_percent_of_the_mean_size": 41.3, "mean_absolute_difference_in_changes_between_members_as_percent_of_their_mean_size": null}}}]}